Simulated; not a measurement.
{"series": "Competing phases: Ruddlesden–Popper A₂TiO₄, stress-free", "what_changes": "A", "about": "These values are gathered from the members' own records, and the series may have further members that aren't given here. A pair of members is compared in the methods that have both. The methods disagree on it if two put it in opposite orders, each by more than any stated margin, and it's otherwise too close to tell if one is within that margin. Signs are counted likewise. A percentage is null where the mean size is within the margin. Agreement between methods doesn't show that they're right.", "quantities": [{"quantity": "its energy over the compounds into which it could split, in meV per formula unit", "methods_and_checks": ["DFT in VASP at 0 K, in small ordered cells, from structures that the learned potential PET-MAD proposed. Each functional has its own relaxations, but for HSE06, which is on the r²SCAN+rVV10 structures. For such cells it has no check against measurements."], "members": [{"member": "Ba", "r²SCAN+rVV10": -332.2, "PBEsol": -341.7, "LDA": -357.1, "HSE06": -360.5}, {"member": "Ca", "r²SCAN+rVV10": 165.8, "PBEsol": 122.6, "LDA": 179.0, "HSE06": 91.2}, {"member": "Sr", "r²SCAN+rVV10": -187.3, "PBEsol": -196.2, "LDA": -190.1, "HSE06": -207.7}], "agreement": {"margin": 1.5, "all methods": {"on_each_member's_sign": {"agree": 3, "disagree": 0}, "on_each_pair's_order": {"agree": 3, "disagree": 0}}, "PBEsol against r²SCAN+rVV10": {"on_each_member's_sign": {"agree": 3, "disagree": 0}, "on_each_pair's_order": {"agree": 3, "disagree": 0}, "mean_difference": -20.5, "mean_absolute_difference_as_percent_of_the_mean_size": 9.0, "mean_absolute_difference_in_changes_between_members_as_percent_of_their_mean_size": 6.9}, "LDA against r²SCAN+rVV10": {"on_each_member's_sign": {"agree": 3, "disagree": 0}, "on_each_pair's_order": {"agree": 3, "disagree": 0}, "mean_difference": -4.83, "mean_absolute_difference_as_percent_of_the_mean_size": 6.0, "mean_absolute_difference_in_changes_between_members_as_percent_of_their_mean_size": 7.7}, "HSE06 against r²SCAN+rVV10": {"on_each_member's_sign": {"agree": 3, "disagree": 0}, "on_each_pair's_order": {"agree": 3, "disagree": 0}, "mean_difference": -41.1, "mean_absolute_difference_as_percent_of_the_mean_size": 18.0, "mean_absolute_difference_in_changes_between_members_as_percent_of_their_mean_size": 10.9}}}]}